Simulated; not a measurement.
{"subject": "The ideal tensile strength of the Σ5 (210)[001] symmetric tilt boundary of Ir (fcc)", "series": ["Tensile strength of grain boundaries in Ir (fcc): symmetric tilt about [001]", "Tensile strength of grain boundaries in Ir (fcc): symmetric tilt about [11-2]", "Tensile strength of grain boundaries in Ir (fcc): the misorientation of the (310) twin, on other planes through [001]", "Tensile strength of the Σ5 (210)[001] symmetric tilt boundary in fcc crystals"], "method": "Plane-wave PAW DFT in VASP 6.6.1 (our patched build, which its runs name), at 0 K, without vibrations or spin–orbit coupling. A periodic bicrystal is stretched along its boundaries' normal, with its width held at the bulk's and no shear strain, and its atoms are relaxed at each step. The strength is the highest normal stress on that path. r²SCAN, PBEsol and RPBE each have a path of their own, on their own lattice and with their own random shaking. The cell is too small for a crack or a dislocation to start locally, so this is an ideal strength, far above a real one. The cell has 30 sites, is 3.9 Å across at its narrowest, and has two equivalent boundaries about 13 Å apart. Their starting form was proposed by a search on potentials, relaxed by DFT in our DFT code, and scaled to VASP's lattice. Strains count from that clean cell's height. The steps are of 3% strain, until the stress has fallen by a fifth, or for three steps after its highest. A bicrystal goes on past such a fall while it has slid more than it has opened, and for up to six steps after its highest while its stress is rising again. Two more, of 1.5% and 0.75%, then start from the highest point so far, and from any earlier peak that it fell a fifth from. Each step's start is shaken by 0.02 Å, and relaxed without symmetry, by an optimiser of ours, to 0.008 eV/Å, or until its stress is 30% under the highest. So a stress that is marked as not fully relaxed shows only where we stopped, and might have fallen to nothing. No test for saddles follows, and the highest point usually lies slightly past an instability. The perfect crystal is stretched along the same direction, but unshaken and in its smallest cell, so no slip or longer wave can lower its strength. The datasets are Ir, the cutoff is 450 eV, and the Gaussian smearing is 0.15 eV. The bicrystal's mesh is 8×7×1. Stresses are corrected for the basis's own (Pulay) stress, which was found from the bulk's energies, and is +0.1 GPa in r²SCAN. The k-points that are listed for the lattice's runs are counted before the crystal's symmetry reduced them. The paths have no spin. r²SCAN's highest point is also solved from a start with parallel moments on its transition metals, though a rough first run in PBEsol can remove weak ones.", "known_errors": "In our tests, other shaking and a finer k-mesh changed 15 strengths of six boundaries by a median 2%, but one by over 10% (Cu with Bi), and moved Cu's stresses before the peak by up to 9% of its strength, and Al's by about 5%. Merely rerunning an Ir boundary that rearranges changed its strength by up to 12%. Doubling the cell's narrow side lowered the strength of Mo's Σ5 (310) by 11%, and made the Σ3 (111) of Mo and W give way sooner too, but didn't change that of NiAl's Σ5 (310). A second code, our DFT code, with the unstretched cell's height and shear relaxed, gave seven r²SCAN strengths from 5% lower to 0.5% higher. ", "lab_check": "Ideal strengths of grain boundaries have no lab check, as real ones fail from flaws at far lower stresses.", "doubts": ["Some of these results are doubtful; see the notes after them."], "the_perfect_crystal": {"strain_percent_and_stress_GPa": {"r²SCAN": [[0.0, -0.1], [3.0, 17.6], [6.0, 30.7], [9.0, 39.9], [12.0, 45.4], [15.0, 47.8], [18.0, 48.3], [18.75, 48.2], [19.5, 48.2], [21.0, 48.1], [24.0, 48.0], [27.0, 48.0]], "PBEsol": [[0.0, -0.2], [3.0, 18.1], [6.0, 31.7], [9.0, 41.2], [12.0, 47.1], [15.0, 49.8], [18.0, 50.4], [21.0, 50.4], [24.0, 50.5], [27.0, 50.6], [30.0, 50.7], [30.75, 50.7], [31.5, 50.7], [33.0, 50.6], [36.0, 50.5], [39.0, 50.3]], "RPBE": [[0.0, -0.1], [3.0, 15.6], [6.0, 27.2], [9.0, 35.2], [12.0, 39.9], [15.0, 42.0], [18.0, 42.5], [18.75, 42.4], [19.5, 42.4], [21.0, 42.3], [24.0, 42.3], [27.0, 42.3]]}, "strength_GPa": {"r²SCAN": 48.3, "PBEsol": 50.7, "RPBE": 42.5}, "r²SCAN_at_the_highest_stress": {"mean_sideways_stress_GPa": 28.2, "shear_stress_on_the_plane_GPa": 3.3}}, "the_boundary": {"strain_percent_and_stress_GPa": {"r²SCAN": [[0.0, 0.1], [3.0, 15.7], [6.0, 26.1], [7.5, 29.0], [8.25, 31.0], [9.0, 15.0, "not fully relaxed"], [12.0, 20.4], [15.0, 27.5], [18.0, 32.1], [18.75, 19.0, "not fully relaxed"], [19.5, 18.6, "not fully relaxed"], [21.0, 15.4, "not fully relaxed"]], "PBEsol": [[0.0, 0.4], [3.0, 16.4], [6.0, 27.8], [9.0, 34.2], [9.75, 35.9], [10.5, 21.1, "not fully relaxed"], [12.0, 19.6, "not fully relaxed"], [15.0, 28.5], [18.0, 33.0], [21.0, 15.4, "not fully relaxed"]], "RPBE": [[0.0, 0.1], [3.0, 13.8], [6.0, 23.1], [7.5, 25.4], [8.25, 27.2], [9.0, 16.0, "not fully relaxed"], [12.0, 17.5], [15.0, 23.7], [18.0, 27.5], [18.75, 12.2, "not fully relaxed"], [19.5, 14.9, "not fully relaxed"], [21.0, 18.6, "not fully relaxed"]]}, "last_stress_before_it_first_gave_way_GPa": {"r²SCAN": 26.1, "PBEsol": 27.8, "RPBE": 23.1}, "strength_GPa": {"r²SCAN": 32.1, "PBEsol": 35.9, "RPBE": 27.5}, "r²SCAN_at_the_highest_stress": {"mean_sideways_stress_GPa": 17.5, "shear_stress_on_the_plane_GPa": 0.0}, "r²SCAN_structures": {"most_stretched_bond": {"atoms": "Ir–Ir", "length_A": {"at_0_percent": 2.41, "at_the_highest_stress": 4.62}, "its_nearer_atom_from_a_boundary_A": 1.2}, "roomiest_hole": {"at_0_percent": {"radius_to_the_nearest_nucleus_A": 2.2, "that_atom's_first_distance_from_a_boundary_A": 0}, "at_the_highest_stress": {"radius_to_the_nearest_nucleus_A": 2.8, "that_atom's_first_distance_from_a_boundary_A": 0}, "at_21_percent_not_fully_relaxed": {"radius_to_the_nearest_nucleus_A": 3.1, "that_atom's_first_distance_from_a_boundary_A": 1}}, "largest_sideways_slip_between_neighbours_A": {"at_the_highest_stress": 2.6, "at_21_percent_not_fully_relaxed": 2.3}}}, "result": {"strength_GPa": {"r²SCAN": 32.1, "PBEsol": 35.9, "RPBE": 27.5}, "change_from_the_perfect_crystal_percent": {"r²SCAN": -33.5, "PBEsol": -29.2, "RPBE": -35.3}, "agreement": "The methods span 23% of the highest strength. In r²SCAN, PBEsol and RPBE it's weaker than the perfect crystal. In r²SCAN, PBEsol and RPBE a boundary rearranged before its highest stress, so that comparison is less sure."}, "structure": {"about": "The bicrystal at its highest stress, relaxed in r²SCAN, in Cartesian Å. Its boundaries began near 0.5 and 0.0 of its height.", "cell": [[3.853, 0.0, 0.0], [1.926, 4.307, 0.0], [0.0, 0.0, 31.451]], "atoms": ["Ir 3.86 -0.83 1.80", "Ir 3.86 1.79 2.97", "Ir 1.93 0.03 3.59", "Ir 1.93 2.58 4.71", "Ir 3.86 0.85 5.60", "Ir 1.93 -0.87 6.53", "Ir 1.93 1.71 7.46", "Ir 3.86 0.00 8.35", "Ir 3.86 2.60 9.25", "Ir 1.93 0.86 10.18", "Ir 3.86 -0.85 11.10", "Ir 3.86 1.73 11.99", "Ir 1.93 -0.03 13.11", "Ir 1.93 2.51 13.73", "Ir 3.85 0.83 14.90", "Ir 1.93 5.14 17.53", "Ir 1.93 2.51 18.69", "Ir 3.85 4.28 19.32", "Ir 3.85 1.72 20.43", "Ir 1.93 3.46 21.32", "Ir 3.85 5.17 22.25", "Ir 3.85 2.60 23.18", "Ir 1.93 4.31 24.07", "Ir 1.93 1.71 24.97", "Ir 3.85 3.44 25.90", "Ir 1.93 5.15 26.83", "Ir 1.93 2.58 27.72", "Ir 3.86 4.33 28.84", "Ir 3.85 1.79 29.46", "Ir 1.93 3.48 30.63"]}, "notes_on_the_results": {"doubts": ["In r²SCAN and RPBE, the boundary has a step that didn't converge, so its highest stress is less sure.", "In r²SCAN, PBEsol and RPBE, the boundary gave way in part before its highest stress, so that is a rearranged structure's, and may depend much on the steps and the shaking."]}, "run_times": ["r²SCAN stresses of the perfect crystal, for its lattice, in VASP (1 atoms): 82 s on 16 vCPUs (Intel Xeon).", "PBEsol stresses of the perfect crystal, for its lattice, in VASP (1 atoms): 51 s on 16 vCPUs (AMD EPYC).", "RPBE stresses of the perfect crystal, for its lattice, in VASP (1 atoms): 42 s on 16 vCPUs (AMD EPYC).", "r²SCAN relaxation in VASP, 12 runs (30 atoms): 562 to 2,252 s each on 32 vCPUs (AMD EPYC, Intel Xeon).", "r²SCAN single point from other starting moments in VASP (30 atoms): 783 s on 32 vCPUs (AMD EPYC).", "PBEsol relaxation in VASP, 10 runs (30 atoms): 262 to 2,037 s each on 32 vCPUs (AMD EPYC, Intel Xeon).", "RPBE relaxation in VASP, 12 runs (30 atoms): 366 to 1,380 s each on 32 vCPUs (AMD EPYC, Intel Xeon).", "r²SCAN relaxation in VASP, 12 runs (1 atoms): 47 to 151 s each on 16 vCPUs (AMD EPYC, Intel Xeon).", "r²SCAN single point from other starting moments in VASP (1 atoms): 187 s on 16 vCPUs (AMD EPYC).", "PBEsol relaxation in VASP, 16 runs (1 atoms): 24 to 46 s each on 16 vCPUs (AMD EPYC).", "RPBE relaxation in VASP, 12 runs (1 atoms): 27 to 46 s each on 16 vCPUs (AMD EPYC, Intel Xeon)."]}